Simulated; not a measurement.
{"series": "Core-level shifts of the host's atoms around a guest on a site of Ga next to O on a site of N in wurtzite GaN", "what_changes": "the guest and the charge, and with them at times the shape or the kind of site", "about": "These values are gathered from the members' own records, and the series may have further members that aren't given here. A pair of members is compared in the methods that have both. The methods disagree on it if two put it in opposite orders, each by more than any stated margin, and it's otherwise too close to tell if one is within that margin. Signs are counted likewise. A percentage is null where the mean size is within the margin. Agreement between methods doesn't show that they're right.", "quantities": [{"quantity": "the N 1s shift of any N that is bonded to H, or else of the defect's own N, or else of the one whose bonds it changes most, or if our count of bonds finds none, of the one within 5.5 Å that has the largest initial-state shift, against its own site in the perfect crystal (or, if it's on none, the mean of the sites), in eV", "methods_and_checks": ["Each is a ΔSCF shift in VASP, with a whole core hole, on r²SCAN's structure in a cell of 156 sites, and is positive for a higher binding energy. A small v is a vacancy. This method missed its lab check: r²SCAN's shifts of hosts' atoms were a mean 56% off those measured for the same bonds at surfaces, at interfaces and in films, mostly too large at charged defects and too small at neutral ones, and its shifts of guests were 89% off. That of Si–H in silicon had the wrong sign, and no metal's line was checked."], "members": [{"member": "Al_Ga–O_N(+1)", "note": "The N is on or near a site of its own, 1.9 Å from the nearest part of the defect, and has 1 Al at 1.87 Å and 3 Ga at 1.96 to 1.97 Å.", "r²SCAN": 0.34, "HSE06": 0.34, "PBEsol": 0.31}, {"member": "B_Ga–O_N(+1)", "note": "The N is on or near a site of its own, 1.5 Å from the nearest part of the defect, and has 1 B at 1.53 Å and 3 Ga at 2.03 Å.", "r²SCAN": 0.91, "HSE06": 0.92, "PBEsol": 0.85}, {"member": "Cd_Ga–O_N(0)", "note": "The N is on or near a site of its own, 2.2 Å from the nearest part of the defect, and has 3 Ga at 1.89 to 1.90 Å and 1 Cd at 2.16 Å.", "r²SCAN": -0.59, "HSE06": -0.59, "PBEsol": -0.54}, {"member": "In_Ga–O_N(+1)", "note": "The N is on or near a site of its own, 2.1 Å from the nearest part of the defect, and has 3 Ga at 1.93 to 1.94 Å and 1 In at 2.09 Å.", "r²SCAN": 0.32, "HSE06": 0.34, "PBEsol": 0.32}, {"member": "Mg_Ga–O_N(0)", "note": "The N is on or near a site of its own, 2.0 Å from the nearest part of the defect, and has 3 Ga at 1.91 to 1.92 Å and 1 Mg at 2.01 Å.", "r²SCAN": -0.64, "HSE06": -0.66, "PBEsol": -0.64}], "agreement": {"margin": 0.1, "all methods": {"on_each_member's_sign": {"agree": 5, "disagree": 0}, "on_each_pair's_order": {"agree": 8, "disagree": 0, "too_close_to_tell": 2}}, "HSE06 against r²SCAN": {"on_each_member's_sign": {"agree": 5, "disagree": 0}, "on_each_pair's_order": {"agree": 8, "disagree": 0, "too_close_to_tell": 2}, "mean_difference": 0.002, "mean_absolute_difference_as_percent_of_the_mean_size": 1.8, "mean_absolute_difference_in_changes_between_members_as_percent_of_their_mean_size": 2.2}, "PBEsol against r²SCAN": {"on_each_member's_sign": {"agree": 5, "disagree": 0}, "on_each_pair's_order": {"agree": 8, "disagree": 0, "too_close_to_tell": 2}, "mean_difference": -0.008, "mean_absolute_difference_as_percent_of_the_mean_size": 5.0, "mean_absolute_difference_in_changes_between_members_as_percent_of_their_mean_size": 6.2}}}, {"quantity": "the Ga 2p shift of the defect's own Ga, or else of the one whose bonds it changes most, or if our count of bonds finds none, of the one within 5.5 Å that has the largest initial-state shift, against its own site in the perfect crystal (or, if it's on none, the mean of the sites), in eV", "methods_and_checks": ["Each is a ΔSCF shift in VASP, with a whole core hole, on r²SCAN's structure in a cell of 156 sites, and is positive for a higher binding energy. A small v is a vacancy. This method missed its lab check: r²SCAN's shifts of hosts' atoms were a mean 56% off those measured for the same bonds at surfaces, at interfaces and in films, mostly too large at charged defects and too small at neutral ones, and its shifts of guests were 89% off. That of Si–H in silicon had the wrong sign, and no metal's line was checked."], "members": [{"member": "Be_Ga–O_N(0)", "note": "The Ga is on or near a site of its own, 2.0 Å from the nearest part of the defect, and has 3 N at 1.92 to 1.94 Å and 1 O at 1.95 Å.", "r²SCAN": 0.37, "HSE06": 0.38, "PBEsol": 0.34}, {"member": "Ge_Ga–O_N(0)", "note": "The Ga is on or near a site of its own, 1.9 Å from the nearest part of the defect, and has 1 O at 1.89 Å and 3 N at 1.94 to 1.95 Å.", "r²SCAN": 0.16, "HSE06": 0.16, "PBEsol": 0.15}, {"member": "Li_Ga–O_N(-1)", "note": "The Ga is on or near a site of its own, 2.0 Å from the nearest part of the defect, and has 3 N at 1.92 to 1.93 Å and 1 O at 1.95 Å.", "r²SCAN": 0.07, "HSE06": 0.08, "PBEsol": 0.05}], "agreement": {"margin": 0.1, "all methods": {"on_each_member's_sign": {"agree": 2, "disagree": 0, "too_close_to_tell": 1}, "on_each_pair's_order": {"agree": 2, "disagree": 0, "too_close_to_tell": 1}}, "HSE06 against r²SCAN": {"on_each_member's_sign": {"agree": 2, "disagree": 0, "too_close_to_tell": 1}, "on_each_pair's_order": {"agree": 2, "disagree": 0, "too_close_to_tell": 1}, "mean_difference": 0.00667, "mean_absolute_difference_as_percent_of_the_mean_size": 3.3, "mean_absolute_difference_in_changes_between_members_as_percent_of_their_mean_size": 3.3}, "PBEsol against r²SCAN": {"on_each_member's_sign": {"agree": 2, "disagree": 0, "too_close_to_tell": 1}, "on_each_pair's_order": {"agree": 2, "disagree": 0, "too_close_to_tell": 1}, "mean_difference": -0.02, "mean_absolute_difference_as_percent_of_the_mean_size": 10.0, "mean_absolute_difference_in_changes_between_members_as_percent_of_their_mean_size": 6.7}}}]}